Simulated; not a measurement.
{"formula": "Rb6ZnCl8", "space_group": "R-3", "property": "effective masses", "method": {"name": "r²SCAN+rVV10 without spin–orbit coupling or phonons, as the bare bands' conductivity masses, averaged over each edge's carriers at 300 K", "program": "The DFT code and BoltzTraP2 26.3.1", "known_error": "We have no test on bands as narrow as its holes', whose masses depend strongly on the functional, and whose real carriers often hop as small polarons, while in our tests the electrons' masses of 12 semiconductors were 8% off HSE06's."}, "notes": ["A carrier's mass is the harmonic mean over directions.", "The distance to the next band is the least at one k-point, among the states within 0.1 eV of the edge.", "Values are capped at 50 mₑ. A heavier mass is only rough, and the interpolation's noise can make it far too light.", "Coordinates of k are in the reciprocal axes of the conventional cell.", "The remaining notes are on the crystal's structure and ground state.", "The gap of a halide in r²SCAN+rVV10 is typically 25 to 35% too narrow, by our tests."], "structure": {"cell": {"a": 9.308, "c": 18.408}, "sites": [["Rb", "18f", 0.0216, 0.4094, 0.9173], ["Zn", "3a", 0, 0, 0], ["Cl", "6c", 0, 0, 0.3486], ["Cl", "18f", 0.0092, 0.2261, 0.078]], "relaxed_in": "r²SCAN+rVV10", "starting_structure": "a guess, made by putting other elements into a known structure and scaling its cell"}, "values": {"electron_mass_mₑ": 0.57, "electron_masses_by_direction_mₑ": {"in the ab plane": 0.59, "along c": 0.53}, "electron_density_of_states_mass_mₑ": 0.55, "effective_density_of_conduction_states_at_300_K_per_cm3": 1e+19, "conduction_bottom_at": "Γ", "distance_to_the_next_conduction_band_eV": 1.46, "hole_mass_mₑ": 23, "hole_masses_by_direction_mₑ": {"in the ab plane": 16, "along c": "over 50"}, "hole_density_of_states_mass_mₑ": 25, "effective_density_of_valence_states_at_300_K_per_cm3": 3.2e+21, "valence_top_at": "near k = (0.2, 0, 1.4)", "distance_to_the_next_valence_band_eV": 0.0}, "ground_state": {"method": "r²SCAN+rVV10", "program": "dft", "energy_above_hull_meV_per_atom": 66, "magnetic_order": "none"}, "notes_on_the_results": {"notes": ["Holes, whose edge lies at a point near k = (0.2, 0, 1.4): 16.5 mₑ in the ab plane and 140 along c, with a harmonic mean of 23.3. Their density-of-states mass, with all bands and valleys, is 25.3 mₑ. At the edge's own wavevector, the next band lies 0.06 eV lower. Among the states within 0.1 eV of the edge, that vertical distance falls to zero."]}, "run_times": {"this_property": ["r²SCAN+rVV10 single point with band energies, 5 runs (15 atoms, 3×3×3 k-mesh): from 4 s (bands at 23 k-points) to 34 s (bands at 320 k-points) on 16 vCPUs, summing to 94 s.", "r²SCAN+rVV10 single point with band energies (15 atoms, 3×3×3 k-mesh, bands at 1 k-point): 14 s on 4 vCPUs (Intel Xeon).", "BoltzTraP2, band interpolation and Boltzmann transport (15 atoms, 13 bands, 346 irreducible k-points): 5 s on 4 vCPUs (AMD EPYC).", "Together these used 26 vCPU-minutes."]}}